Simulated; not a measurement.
{"material": "Pnma CaSnO₃(001) on P-4m2 HgCdTe₂(100) [zincblende (110)]", "family": "junctions of semiconductors and insulators", "design": {"substrate": "HgCdTe2", "film": "CaSnO3", "fit": 1}, "method": "One abrupt interface between two stoichiometric slabs in vacuum, at 0 K, with the film strained to the substrate. Indices are on the axes of each space group's standard setting. Each crystal was relaxed beforehand in r²SCAN+rVV10 in VASP. The learned potential PET-MAD ranked its faces and endings, and with D3 chose the arrangement, and but for magnetic metals and some other magnets set the film's thinning and inner displacements and each slab's far face, which DFT holds as they are. r²SCAN+rVV10 in our DFT code (PAW, 480 eV, dipole correction) relaxed up to 6 Å on each side of the interface, and the same atoms of each slab alone, for up to three pairs of endings. The values are those of the pair with the highest work of separation less the cost of its two cuts, which is the potential's less what the bare slabs gain in DFT. Band edges are those of the unstrained bulk crystals in HSE06, plus any spin–orbit shift from r²SCAN in VASP, lined up by the atoms' potentials in each slab's middle, and followed to the interface along any field there.", "check_against_measurements": {"summary": "The valence offsets were compared with published measurements on 103 pairs, whatever face was measured, and the conduction offsets on 40, many of them derived from measured gaps. They were 0.91 and 0.93 eV off (root mean square). Half of the valence offsets were within 0.38 eV, but 19 missed by over 1 eV, and the worst by 3.9 eV. Sorted afterwards, those with a face that is said to be made neutral by a partly filled plane, or with a warning of a field, did no better than predicting no change, and those with a gap of over 6 eV were about 1.2 eV off. The work and the dipole are unchecked. About a fifth of the library was added after this comparison: most of its magnets, ordered alloys and semimetals, every crystal of over 24 atoms, and those with Pr, Nd or a noble gas.", "properties": {"valence offset": {"bar": "missed, with a mean error in a change of 0.92 eV, against a bar of 0.35 and 1.76 for predicting no change", "least_change_taken_as_resolved": "0.95 eV"}, "conduction offset": {"bar": "missed, with a mean error in a change of 0.70 eV, against a bar of 0.35 and 1.42 for predicting no change", "least_change_taken_as_resolved": "0.95 eV"}}}, "warnings": ["Spin–orbit coupling may close or invert HgCdTe₂'s gap, which these edges don't allow for, so they may be out by a few tenths of an eV.", "Under this face, HgCdTe₂'s ordered cell has planes with unlike shares of Hg and Cd, where a random alloy's are alike. So its bare levels and the values belong to this ordering and ending, and needn't be the alloy's.", "HgCdTe₂ is a small ordered cell, which stands for a crystal whose mixed atoms are usually disordered. Its gap and band edges may differ from a random one's by a few tenths of an eV.", "Nothing tests how far the two crystals would react in time, or whether this interface could be grown. Other faces, endings or oxygen contents can give very different values."], "substrate": {"formula": "HgCdTe2", "space_group": "P-4m2", "lattice_lengths_A": [4.609, 4.609, 6.555], "face": "(100)", "cells_in_the_ending": 1, "outer_planes_before_relaxing": "CdTe, HgTe at 2.3 Å", "on_the_relaxed_bare_face": "each element's outermost atom lies at a depth of 0.0 Å for Te, 0.8 Å for Cd and 2.4 Å for Hg", "hse06_gap_eV": 0.43, "r2scan_rvv10_gap_without_spin_orbit_coupling_eV": 0.29, "spin_orbit_coupling_included": true, "bare_ionisation_energy_eV": 5.1, "bare_electron_affinity_eV": 4.67}, "film": {"formula": "CaSnO3", "space_group": "Pnma", "lattice_lengths_A": [5.683, 7.885, 5.51], "face": "(001)", "cells_in_the_ending": 1, "outer_planes_before_relaxing": "O₂, O at 0.5 Å, Ca₂Sn₂ at 1.1 Å, O at 1.7 Å", "on_the_relaxed_bare_face": "each element's outermost atom lies at a depth of 0.0 Å for O, 0.5 Å for Ca and 1.0 Å for Sn", "note": "The lattice lengths are the unstrained crystal's, and the bare levels the strained film's.", "hse06_gap_eV": 4.21, "r2scan_rvv10_gap_without_spin_orbit_coupling_eV": 3.25, "spin_orbit_coupling_included": true, "bare_ionisation_energy_eV": 7.59, "bare_electron_affinity_eV": 3.38}, "fit": "2 cells of CaSnO₃(001) on 3 of HgCdTe₂(100), with [010] along [011], in 90.6 Å² and 200 atoms; the film is strained by +1.7% and −0.5% in the plane and −0.3% along its normal", "values": {"valence_offset_eV": -2.6, "conduction_offset_eV": 1.17, "work_of_separation_J_per_m2": 0.58, "shortest_distance_across_A": 2.2, "interface_dipole_eV": -0.12, "alignment": "straddling (type I), with the lower conduction edge in HgCdTe₂ and the higher valence edge in HgCdTe₂"}, "standard_errors": {}, "definitions": {"valence_offset_eV": "The film's valence edge less the substrate's.", "conduction_offset_eV": "The film's conduction edge less the substrate's.", "work_of_separation_J_per_m2": "The energy to part the interface into two relaxed slabs, with the film still strained.", "shortest_distance_across_A": "The shortest distance between an atom of the substrate and one of the film.", "interface_dipole_eV": "How far joining raises the film's levels against the substrate's, from where a common vacuum level puts them."}, "search": ["the learned potential PET-MAD, with D3's dispersion, relaxed 32 placings of 2 pairs of endings, and has a work of separation of 0.59 J/m² for this one", "HgCdTe₂ ends, before relaxing and in one cell of its face, in CdTe, HgTe at 2.3 Å", "CaSnO₃ ends, before relaxing and in one cell of its face, in O₂, O at 0.5 Å, Ca₂Sn₂ at 1.1 Å, O at 1.7 Å", "HgCdTe₂'s indices are on its ordered cell's axes, and its (100) is the (110) face of its parent zincblende"], "other_endings": ["in the same DFT with HgCdTe₂ ending in HgTe, CdTe at 2.3 Å, which ranks 0.18 J/m² behind: valence offset −2.40 eV, conduction offset +1.38 eV, dipole −0.02 eV and work of separation 0.39 J/m², with a bare ionisation energy of 5.21 eV for HgCdTe₂ and O–Hg nearest across (its joined cell's furthest atom, of Hg, moved 0.78 Å)"], "bonding": "shortest distance across 2.20 Å (O–Cd, the film's atom first); contacts within 1.17 times their covalent radii and 0.7 Å of both atoms' shortest: O–Cd 3.3 per nm² at 2.20–2.33 Å, Sn–Te 1.1 per nm² at 3.02 Å, Ca–Te 2.2 per nm² at 3.11–3.27 Å", "structure": {"cell_A": [[4.609, 6.555, 0.0], [-9.218, 6.555, 0.0], [0.0, 0.0, 56.0]], "symbols": "Hg Te Cd Te Hg Te Cd Te Hg Te Cd Te Hg Te Cd Te Hg Te Cd Te Hg Te Cd Te Hg Te Cd Te Hg Te Cd Te Hg Te Cd Te Hg Te Cd Te Hg Te Cd Te Hg Te Cd Te Hg Te Cd Te Hg Te Cd Te Hg Te Cd Te O O O Ca Sn Sn Ca O O O O O O Ca Sn Sn Ca O O O O O O Ca Sn Sn Ca O O O O O O Ca Sn Sn Ca O O O O O O Ca Sn Sn Ca O O O O O O Ca Sn Sn Ca O O O O O O Ca Sn Sn Ca O O O O O O Ca Sn Sn Ca O O O O O O Ca Sn Sn Ca O O O O O O Ca Sn Sn Ca O O O O O O Ca Sn Sn Ca O O O O O O Ca Sn Sn Ca O O O O O O Ca Sn Sn Ca O O O O O O Ca Sn Sn Ca O O O", "substrate_atoms": 60, "positions_from_the_learned_potential_A": [[-4.61, 6.11, 8.18], [-2.31, 11.33, 7.38], [-2.3, 9.91, 9.82], [-4.61, 8.26, 9.92], [-4.61, 6.56, 12.2], [-2.3, 11.46, 12.2], [-2.3, 9.83, 14.5], [-4.61, 8.2, 14.5], [-4.61, 6.56, 16.81], [-2.3, 11.46, 16.81], [-2.3, 9.83, 19.11], [-4.61, 8.2, 19.11], [-4.61, 6.56, 21.42], [-2.3, 11.46, 21.42], [-2.3, 9.83, 23.72], [-4.61, 8.2, 23.72], [-4.64, 6.85, 26.31], [-6.68, 4.84, 26.05], [-2.06, 9.59, 28.21], [-4.81, 8.77, 28.4], [-4.61, 12.66, 8.18], [2.3, 4.78, 7.38], [2.31, 3.36, 9.82], [0.0, 1.7, 9.92], [0.0, 0.0, 12.2], [2.3, 4.91, 12.2], [2.3, 3.28, 14.5], [-0.0, 1.65, 14.5], [0.0, 0.0, 16.81], [2.3, 4.91, 16.81], [2.3, 3.28, 19.11], [-0.0, 1.65, 19.11], [0.0, 0.0, 21.42], [2.3, 4.91, 21.42], [2.3, 3.28, 23.72], [-0.0, 1.65, 23.72], [-4.43, 12.81, 25.77], [2.27, 5.08, 25.82], [1.89, 3.65, 28.12], [0.34, 1.4, 27.93], [-0.0, 6.11, 8.18], [-2.31, 4.78, 7.38], [-2.3, 3.36, 9.82], [0.0, 8.26, 9.92], [0.0, 6.56, 12.2], [-2.3, 4.91, 12.2], [-2.3, 3.28, 14.5], [0.0, 8.2, 14.5], [0.0, 6.56, 16.81], [-2.3, 4.91, 16.81], [-2.3, 3.28, 19.11], [0.0, 8.2, 19.11], [0.0, 6.56, 21.42], [-2.3, 4.91, 21.42], [-2.3, 3.28, 23.72], [0.0, 8.2, 23.72], [-0.2, 6.49, 25.95], [-2.45, 4.87, 26.19], [-1.98, 2.82, 28.17], [0.23, 7.89, 28.38], [-6.57, 8.78, 48.62], [-4.16, 12.2, 48.62], [-3.6, 9.25, 48.36], [0.68, 1.27, 47.87], [-2.86, 11.08, 47.67], [-5.08, 7.93, 47.67], [2.96, 4.57, 48.13], [-1.27, 2.67, 47.57], [1.18, 3.83, 46.72], [3.08, 6.52, 46.71], [-5.63, 8.66, 45.88], [-3.72, 11.37, 45.88], [-8.25, 7.64, 45.59], [1.02, 5.96, 45.0], [4.22, 6.14, 45.02], [1.91, 2.87, 45.02], [-6.38, 6.3, 44.92], [2.88, 4.64, 44.46], [0.29, 3.47, 43.9], [3.11, 7.48, 43.9], [-6.64, 8.43, 43.33], [-3.84, 12.4, 43.33], [-4.03, 9.55, 42.8], [0.52, 1.4, 42.32], [-2.71, 11.07, 42.24], [-5.01, 7.79, 42.25], [-5.93, 10.9, 42.17], [-1.38, 2.76, 41.69], [1.23, 3.88, 41.16], [3.03, 6.46, 41.16], [-5.69, 8.8, 40.58], [-3.88, 11.37, 40.58], [-8.3, 7.67, 40.05], [0.99, 5.98, 39.58], [4.21, 6.15, 39.5], [1.9, 2.88, 39.5], [-6.4, 6.32, 39.42], [2.88, 4.63, 38.95], [0.27, 3.51, 38.42], [3.08, 7.49, 38.42], [-6.64, 8.43, 37.83], [-3.84, 12.4, 37.83], [-4.03, 9.55, 37.3], [0.52, 1.4, 36.83], [-2.71, 11.07, 36.75], [-5.01, 7.79, 36.75], [-5.93, 10.9, 36.67], [-1.38, 2.76, 36.2], [1.23, 3.88, 35.67], [3.03, 6.46, 35.67], [-5.71, 8.81, 35.08], [-3.91, 11.38, 35.08], [-8.27, 7.67, 34.52], [0.98, 6.05, 34.1], [4.19, 6.19, 34.0], [1.91, 2.88, 33.97], [-6.37, 6.37, 34.0], [2.81, 4.69, 33.45], [0.23, 3.38, 32.9], [2.89, 7.52, 33.1], [-6.53, 8.59, 32.21], [-3.93, 12.36, 32.29], [-4.01, 9.63, 31.64], [-8.38, 7.74, 31.0], [-2.57, 11.11, 31.4], [-4.88, 7.69, 31.23], [-5.99, 11.02, 31.24], [-1.8, 3.17, 30.45], [1.2, 3.8, 30.21], [3.27, 6.63, 30.43], [-1.96, 5.5, 48.62], [0.45, 8.92, 48.62], [1.0, 5.97, 48.36], [-3.93, 4.55, 47.87], [1.75, 7.8, 47.67], [-0.47, 4.65, 47.67], [-1.64, 7.85, 48.13], [-5.88, 5.94, 47.57], [-3.43, 7.1, 46.72], [-1.53, 9.79, 46.71], [-1.02, 5.38, 45.88], [0.89, 8.09, 45.88], [-3.64, 4.36, 45.59], [-3.59, 9.24, 45.0], [-0.39, 9.42, 45.02], [-2.7, 6.15, 45.02], [-1.77, 3.02, 44.92], [-1.73, 7.91, 44.46], [-4.32, 6.75, 43.9], [-1.5, 10.76, 43.9], [-2.03, 5.15, 43.33], [0.77, 9.13, 43.33], [0.58, 6.27, 42.8], [-4.09, 4.68, 42.32], [1.9, 7.79, 42.24], [-0.4, 4.51, 42.25], [-1.32, 7.62, 42.17], [-5.99, 6.03, 41.69], [-3.38, 7.16, 41.16], [-1.58, 9.73, 41.16], [-1.08, 5.52, 40.58], [0.73, 8.1, 40.58], [-3.69, 4.39, 40.05], [-3.62, 9.26, 39.58], [-0.4, 9.43, 39.5], [-2.71, 6.15, 39.5], [-1.79, 3.04, 39.42], [-1.72, 7.91, 38.95], [-4.34, 6.79, 38.42], [-1.53, 10.76, 38.42], [-2.03, 5.15, 37.83], [0.77, 9.13, 37.83], [0.58, 6.27, 37.3], [-4.09, 4.68, 36.83], [1.9, 7.79, 36.75], [-0.4, 4.51, 36.75], [-1.32, 7.62, 36.67], [-5.99, 6.03, 36.2], [-3.38, 7.16, 35.67], [-1.58, 9.73, 35.67], [-1.08, 5.52, 35.07], [0.71, 8.11, 35.09], [-3.68, 4.38, 34.55], [-3.65, 9.25, 34.08], [-0.39, 9.44, 34.01], [-2.72, 6.16, 33.99], [-1.79, 3.08, 33.99], [-1.74, 7.94, 33.44], [-4.37, 6.95, 33.07], [-1.57, 10.82, 33.08], [-2.0, 5.05, 32.38], [0.69, 9.07, 32.21], [0.43, 6.31, 31.7], [-3.8, 4.53, 30.93], [1.95, 7.74, 31.31], [-0.35, 4.44, 31.3], [-1.43, 7.77, 31.18], [-6.36, 6.3, 30.75], [-3.31, 6.73, 30.48], [-1.39, 10.01, 30.26]], "relaxed_positions_A": [[-4.61, 6.11, 8.18], [-2.31, 11.33, 7.38], [-2.3, 9.91, 9.82], [-4.61, 8.26, 9.92], [-4.61, 6.56, 12.2], [-2.3, 11.46, 12.2], [-2.3, 9.83, 14.5], [-4.61, 8.2, 14.5], [-4.61, 6.56, 16.81], [-2.3, 11.46, 16.81], [-2.3, 9.83, 19.11], [-4.61, 8.2, 19.11], [-4.61, 6.56, 21.42], [-2.3, 11.46, 21.42], [-2.3, 9.83, 23.72], [-4.61, 8.2, 23.72], [-4.66, 6.9, 26.3], [-6.65, 4.82, 26.05], [-2.01, 9.55, 28.21], [-4.79, 8.81, 28.4], [-4.61, 12.66, 8.18], [2.3, 4.78, 7.38], [2.31, 3.36, 9.82], [0.0, 1.7, 9.92], [0.0, 0.0, 12.2], [2.3, 4.91, 12.2], [2.3, 3.28, 14.5], [0.0, 1.65, 14.5], [0.0, 0.0, 16.81], [2.3, 4.91, 16.81], [2.3, 3.28, 19.11], [0.0, 1.65, 19.11], [0.0, 0.0, 21.42], [2.3, 4.91, 21.42], [2.3, 3.28, 23.72], [0.0, 1.65, 23.72], [-4.39, 12.79, 25.72], [2.29, 5.06, 25.84], [1.81, 3.6, 28.1], [0.34, 1.3, 27.96], [-0.0, 6.11, 8.18], [-2.31, 4.78, 7.38], [-2.3, 3.36, 9.82], [0.0, 8.26, 9.92], [0.0, 6.56, 12.2], [-2.3, 4.91, 12.2], [-2.3, 3.28, 14.5], [0.0, 8.2, 14.5], [0.0, 6.56, 16.81], [-2.3, 4.91, 16.81], [-2.3, 3.28, 19.11], [0.0, 8.2, 19.11], [0.0, 6.56, 21.42], [-2.3, 4.91, 21.42], [-2.3, 3.28, 23.72], [0.0, 8.2, 23.72], [-0.2, 6.42, 25.87], [-2.46, 4.86, 26.22], [-1.94, 2.78, 28.16], [0.27, 7.82, 28.4], [-6.59, 8.79, 48.61], [-4.18, 12.21, 48.61], [-3.63, 9.26, 48.34], [0.66, 1.28, 47.85], [-2.88, 11.09, 47.66], [-5.1, 7.94, 47.66], [2.94, 4.58, 48.12], [-1.29, 2.68, 47.55], [1.16, 3.84, 46.7], [3.05, 6.53, 46.7], [-5.65, 8.67, 45.87], [-3.74, 11.38, 45.86], [-8.27, 7.65, 45.57], [1.0, 5.97, 44.99], [4.19, 6.16, 45.0], [1.89, 2.88, 45.0], [-6.4, 6.31, 44.91], [2.86, 4.65, 44.45], [0.27, 3.49, 43.88], [3.09, 7.49, 43.88], [-6.66, 8.44, 43.31], [-3.86, 12.42, 43.31], [-4.05, 9.56, 42.78], [0.49, 1.42, 42.31], [-2.73, 11.08, 42.23], [-5.03, 7.8, 42.23], [-5.95, 10.91, 42.15], [-1.41, 2.77, 41.68], [1.21, 3.9, 41.15], [3.01, 6.47, 41.15], [-5.71, 8.81, 40.56], [-3.9, 11.39, 40.56], [-8.32, 7.68, 40.03], [0.96, 6.0, 39.56], [4.19, 6.16, 39.48], [1.88, 2.89, 39.48], [-6.42, 6.33, 39.4], [2.86, 4.65, 38.93], [0.25, 3.52, 38.4], [3.05, 7.5, 38.4], [-6.66, 8.44, 37.82], [-3.86, 12.42, 37.82], [-4.05, 9.56, 37.29], [0.49, 1.42, 36.81], [-2.73, 11.08, 36.74], [-5.03, 7.8, 36.74], [-5.95, 10.91, 36.66], [-1.41, 2.77, 36.18], [1.21, 3.9, 35.65], [3.01, 6.47, 35.65], [-5.73, 8.83, 35.08], [-3.94, 11.39, 35.08], [-8.29, 7.68, 34.52], [0.96, 6.06, 34.09], [4.17, 6.2, 33.99], [1.89, 2.89, 33.96], [-6.39, 6.4, 33.96], [2.8, 4.7, 33.43], [0.22, 3.38, 32.89], [2.87, 7.53, 33.1], [-6.54, 8.59, 32.22], [-3.91, 12.38, 32.31], [-4.01, 9.65, 31.64], [-8.41, 7.77, 31.03], [-2.58, 11.12, 31.39], [-4.88, 7.71, 31.2], [-6.0, 11.0, 31.21], [-1.79, 3.16, 30.46], [1.19, 3.82, 30.21], [3.27, 6.62, 30.46], [-1.98, 5.52, 48.61], [0.42, 8.93, 48.61], [0.98, 5.98, 48.34], [-3.95, 4.56, 47.85], [1.73, 7.82, 47.66], [-0.49, 4.66, 47.66], [-1.67, 7.86, 48.12], [-5.9, 5.96, 47.55], [-3.45, 7.11, 46.7], [-1.55, 9.8, 46.7], [-1.04, 5.39, 45.87], [0.87, 8.1, 45.86], [-3.66, 4.37, 45.57], [-3.61, 9.25, 44.99], [-0.41, 9.43, 45.0], [-2.72, 6.16, 45.0], [-1.79, 3.03, 44.91], [-1.75, 7.92, 44.45], [-4.34, 6.76, 43.88], [-1.52, 10.77, 43.88], [-2.05, 5.16, 43.31], [0.75, 9.14, 43.31], [0.56, 6.29, 42.78], [-4.11, 4.69, 42.31], [1.88, 7.8, 42.23], [-0.42, 4.53, 42.23], [-1.34, 7.64, 42.15], [-6.01, 6.05, 41.68], [-3.4, 7.17, 41.15], [-1.6, 9.75, 41.15], [-1.1, 5.53, 40.56], [0.71, 8.11, 40.56], [-3.71, 4.41, 40.03], [-3.64, 9.27, 39.56], [-0.42, 9.44, 39.48], [-2.73, 6.17, 39.48], [-1.81, 3.05, 39.4], [-1.75, 7.92, 38.93], [-4.36, 6.8, 38.4], [-1.55, 10.78, 38.4], [-2.05, 5.16, 37.82], [0.75, 9.14, 37.82], [0.56, 6.29, 37.29], [-4.11, 4.69, 36.81], [1.88, 7.8, 36.74], [-0.42, 4.53, 36.74], [-1.34, 7.64, 36.66], [-6.01, 6.05, 36.18], [-3.4, 7.17, 35.65], [-1.6, 9.75, 35.65], [-1.1, 5.54, 35.07], [0.68, 8.12, 35.09], [-3.7, 4.4, 34.55], [-3.66, 9.26, 34.06], [-0.41, 9.45, 33.99], [-2.74, 6.17, 33.96], [-1.81, 3.1, 33.96], [-1.75, 7.95, 33.44], [-4.38, 6.98, 33.06], [-1.58, 10.82, 33.08], [-2.02, 5.03, 32.39], [0.68, 9.09, 32.22], [0.41, 6.32, 31.72], [-3.8, 4.53, 30.9], [1.93, 7.74, 31.3], [-0.36, 4.45, 31.3], [-1.44, 7.8, 31.18], [-6.35, 6.3, 30.76], [-3.3, 6.72, 30.49], [-1.38, 10.03, 30.26]], "largest_force_eV_per_A": 0.065}, "run_times": ["structure search with the learned potential PET-MAD and D3 (200 atoms): 659 s on 16 vCPUs (AMD EPYC).", "r²SCAN+rVV10 potentials and edges of a bulk crystal in our DFT code, 2 runs (4 to 20 atoms): 4 to 6 s each on 16 vCPUs (AMD EPYC).", "HSE06 band edges of a bulk crystal in our DFT code (4 atoms): 8 s on 16 vCPUs (AMD EPYC).", "HSE06 band edges of a bulk crystal in our DFT code (20 atoms): 8 s on 60 vCPUs (AMD EPYC).", "r²SCAN+rVV10 relaxation of a slab in our DFT code, 5 runs (60 to 200 atoms): 56 to 989 s each on 16 vCPUs (AMD EPYC, Intel Xeon).", "r²SCAN+rVV10 single point of a slab in our DFT code, 5 runs (60 to 200 atoms): 48 to 514 s each on 16 vCPUs (AMD EPYC, Intel Xeon)."]}